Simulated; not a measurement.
{"formula": "Nb6Zn6N", "space_group": "Fd-3m", "property": "plasma frequency and Fermi velocity", "method": {"name": "r²SCAN", "program": "The DFT code and BoltzTraP2 26.3.1", "known_error": "In our tests on 28 metals, its plasma frequencies missed the measured ones by 13% in the median and were mostly too high, most of all in the magnets Fe and FeSn, at 1.7 and 2.6 times the measured."}, "notes": ["BoltzTraP2 interpolated the bands from 72 irreducible k-points. The sums over the Fermi surface are at 300 K, without spin–orbit coupling. The plasma frequency is Drude's, unscreened. All electrons are taken to have one mean free path λ, which isn't calculated. Correlations that make electrons heavier are left out."], "structure": {"origin_choice": 2, "cell": {"a": 11.49}, "sites": [["Nb", "48f", 0.4348, 0.125, 0.125], ["Zn", "16c", 0, 0, 0], ["Zn", "32e", 0.2073, 0.2073, 0.2073], ["N", "8b", 0.375, 0.375, 0.375]], "relaxed_in": "r²SCAN", "starting_structure": "a guess, made by putting other elements into another crystal's structure, and relaxing or resizing it with learned potentials"}, "values": {"plasma_frequency_eV": 2.28, "rms_fermi_velocity_1e5_m_per_s": 2.98, "resistivity_times_mean_free_path_1e-16_ohm_m2": 29.0}, "ground_state": {"method": "r²SCAN", "program": "dft", "energy_above_hull_meV_per_atom": 0, "magnetic_order": "none"}, "notes_on_the_results": {"notes": ["On their own k-mesh, these sums have 0.33 states per eV and atom at the Fermi level."]}, "run_times": {"this_property": ["r²SCAN single point with band energies, 5 runs (26 atoms, 5×5×5 k-mesh): from 16 s (bands at 16 k-points) to 79 s (bands at 320 k-points) on 16 vCPUs, summing to 2.9 min.", "BoltzTraP2, band interpolation and Boltzmann transport, 3 runs (26 atoms, 8 bands): from 3 s (16 irreducible k-points) to 4 s (72 irreducible k-points) on 4 vCPUs (AMD EPYC), summing to 10 s.", "Together these used 47 vCPU-minutes."]}}